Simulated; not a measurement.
{"formula": "Fr2PoBr2Cl4", "space_group": "I4/mmm", "property": "band gap", "method": {"name": "HSE06, without phonons or spin–orbit coupling, but for the values that name the coupling", "program": "dft", "known_error": "We have no test against measurement on compounds of Po or At, and in our tests on 56 of Tl, Pb or Bi, HSE06 without spin–orbit coupling missed the measured gap by 0.5 eV on average, and was usually too wide."}, "notes": ["The change that spin–orbit coupling makes to the gap is from HSE06 made self-consistent with it.", "In our tests on 16 gaps under 4 eV, HSE06 with the coupling was 0.2 eV narrower than measured on average, and it can be 1 eV narrower in an ionic crystal.", "Coordinates of k are in the reciprocal axes of the conventional cell.", "The remaining notes are on the crystal's structure and ground state.", "Nearly all the compounds of Fr and Po from which the hull is built are copies of like elements' compounds, so a missing competing phase is likelier than usual."], "values": {"band_gap_eV": 3.54, "gap_type": "indirect", "valence_top_at": "zone-boundary point k = (0, 0, 1)", "conduction_bottom_at": "zone-boundary point k = (0.5, 0, 0.5)", "least_direct_gap_eV": 3.92, "least_direct_gap_at": "zone-boundary point k = (0.5, 0, 0.5)", "band_gap_with_spin_orbit_eV": 2.57, "least_direct_gap_with_spin_orbit_eV": 2.97}, "structure": {"cell": {"a": 7.667, "c": 10.544}, "sites": [["Fr", "4d", 0, 0.5, 0.25], ["Po", "2a", 0, 0, 0], ["Br", "4e", 0, 0, 0.262], ["Cl", "8h", 0.2411, 0.2411, 0]], "relaxed_in": "r²SCAN+rVV10", "starting_structure": "a guess, made by putting other elements into another crystal's structure, with its cell estimated from like compounds, by learned potentials and a fit to DFT's volumes"}, "ground_state": {"method": "r²SCAN+rVV10", "program": "dft", "energy_above_hull_meV_per_atom": 3, "band_gap_eV": 3.08, "band_gap_with_spin_orbit_eV": 2.16, "magnetic_order": "none"}, "run_times": {"this_property": ["HSE06 single point with band energies, 2 runs (9 atoms, 16 k-points): 17 s (bands at 1 k-point) and 18 s (bands at 2 k-points) on 16 vCPUs (Intel Xeon).", "HSE06+SOC single point with band energies (9 atoms, 16 k-points, bands at 1 k-point): 2.9 min on 32 vCPUs (Intel Xeon).", "Together these used 1.7 vCPU-hours."]}}